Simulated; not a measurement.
{"material": "Pbam PbZrO₃(100) on P2₁/c As₂S₃(010)", "family": "junctions of semiconductors and insulators", "design": {"substrate": "As2S3", "film": "PbZrO3", "fit": 1}, "method": "One abrupt interface between two stoichiometric slabs in vacuum, at 0 K, with the film strained to the substrate. Indices are on the axes of each space group's standard setting. Each crystal was relaxed beforehand in r²SCAN+rVV10 in VASP. The learned potential PET-MAD ranked its faces and endings, and with D3 chose the arrangement, and but for magnetic metals and some other magnets set the film's thinning and inner displacements and each slab's far face, which DFT holds as they are. r²SCAN+rVV10 in our DFT code (PAW, 480 eV, dipole correction) relaxed up to 6 Å on each side of the interface, and the same atoms of each slab alone, for up to three pairs of endings. The values are those of the pair with the highest work of separation less the cost of its two cuts, which is the potential's less what the bare slabs gain in DFT. Band edges are those of the unstrained bulk crystals in HSE06, plus any spin–orbit shift from r²SCAN in VASP, lined up by the atoms' potentials in each slab's middle, and followed to the interface along any field there.", "check_against_measurements": {"summary": "The valence offsets were compared with published measurements on 103 pairs, whatever face was measured, and the conduction offsets on 40, many of them derived from measured gaps. They were 0.91 and 0.93 eV off (root mean square). Half of the valence offsets were within 0.38 eV, but 19 missed by over 1 eV, and the worst by 3.9 eV. Sorted afterwards, those with a face that is said to be made neutral by a partly filled plane, or with a warning of a field, did no better than predicting no change, and those with a gap of over 6 eV were about 1.2 eV off. The work and the dipole are unchecked. About a fifth of the library was added after this comparison: most of its magnets, ordered alloys and semimetals, every crystal of over 24 atoms, and those with Pr, Nd or a noble gas.", "properties": {"valence offset": {"bar": "missed, with a mean error in a change of 0.92 eV, against a bar of 0.35 and 1.76 for predicting no change", "least_change_taken_as_resolved": "0.95 eV"}, "conduction offset": {"bar": "missed, with a mean error in a change of 0.70 eV, against a bar of 0.35 and 1.42 for predicting no change", "least_change_taken_as_resolved": "0.95 eV"}}}, "warnings": ["Only those faces of PbZrO₃ that have small cells were tried, so it may have one of lower energy.", "Nothing tests how far the two crystals would react in time, or whether this interface could be grown. Other faces, endings or oxygen contents can give very different values."], "caution": "Some of these results are doubtful; see the notes after them.", "substrate": {"formula": "As2S3", "space_group": "P2_1/c", "lattice_lengths_A": [4.258, 9.609, 12.206], "face": "(010)", "cells_in_the_ending": 1, "outer_planes_before_relaxing": "S₂, As₂S at 0.9 Å, As₂S at 2.0 Å, S₂ at 2.7 Å", "on_the_relaxed_bare_face": "each element's outermost atom lies at a depth of 0.0 Å for S and 0.7 Å for As", "hse06_gap_eV": 2.7, "r2scan_rvv10_gap_without_spin_orbit_coupling_eV": 2.06, "spin_orbit_coupling_included": true, "bare_ionisation_energy_eV": 6.29, "bare_electron_affinity_eV": 3.59}, "film": {"formula": "PbZrO3", "space_group": "Pbam", "lattice_lengths_A": [5.88, 11.804, 8.193], "face": "(100)", "cells_in_the_ending": 1, "outer_planes_before_relaxing": "PbO₂, PbZr₂ at 0.4 Å, O₆ at 1.7 Å, O₂ at 1.9 Å (the cut goes through a plane of Pb₂Zr₄O₂, and leaves it partly filled, with PbZr₂O₂)", "on_the_relaxed_bare_face": "each element's outermost atom lies at a depth of 0.0 Å for O, 0.5 Å for Zr and 0.7 Å for Pb", "note": "The lattice lengths are the unstrained crystal's, and the bare levels the strained film's.", "hse06_gap_eV": 3.53, "r2scan_rvv10_gap_without_spin_orbit_coupling_eV": 3.12, "spin_orbit_coupling_included": true, "bare_ionisation_energy_eV": 5.5, "bare_electron_affinity_eV": 1.97}, "fit": "1 cell of PbZrO₃(100) on 2 of As₂S₃(010), with [001] along [100], in 97.7 Å² and 220 atoms; the film is strained by +4.0% and −2.8% in the plane and +0.3% along its normal", "values": {"valence_offset_eV": -0.19, "conduction_offset_eV": 0.64, "work_of_separation_J_per_m2": 0.48, "shortest_distance_across_A": 1.81, "interface_dipole_eV": -0.98, "alignment": "straddling (type I), with the lower conduction edge in As₂S₃ and the higher valence edge in As₂S₃"}, "standard_errors": {}, "definitions": {"valence_offset_eV": "The film's valence edge less the substrate's.", "conduction_offset_eV": "The film's conduction edge less the substrate's.", "work_of_separation_J_per_m2": "The energy to part the interface into two relaxed slabs, with the film still strained.", "shortest_distance_across_A": "The shortest distance between an atom of the substrate and one of the film.", "interface_dipole_eV": "How far joining raises the film's levels against the substrate's, from where a common vacuum level puts them."}, "search": ["the learned potential PET-MAD, with D3's dispersion, relaxed 32 placings of 2 pairs of endings, and has a work of separation of 0.54 J/m² for this one", "As₂S₃ ends, before relaxing and in one cell of its face, in S₂, As₂S at 0.9 Å, As₂S at 2.0 Å, S₂ at 2.7 Å", "PbZrO₃ ends, before relaxing and in one cell of its face, in PbO₂, PbZr₂ at 0.4 Å, O₆ at 1.7 Å, O₂ at 1.9 Å (the cut goes through a plane of Pb₂Zr₄O₂, and leaves it partly filled, with PbZr₂O₂)"], "other_endings": ["in the same DFT with PbZrO₃ ending in O₂, Pb₂Zr₂ at 0.4 Å, O₆ at 1.7 Å, O₂ at 1.9 Å (the cut goes through a plane of Pb₃Zr₄O₃, and leaves it partly filled, with Pb₂Zr₂O), which ranks 0.21 J/m² behind: valence offset +1.52 eV, conduction offset +2.35 eV, dipole +0.58 eV and work of separation 0.33 J/m², with a bare ionisation energy of 5.35 eV for PbZrO₃ and Zr–S nearest across (its joined cell's furthest atom, of O, moved 0.52 Å)"], "bonding": "shortest distance across 1.81 Å (O–As, the film's atom first); contacts within 1.17 times their covalent radii and 0.7 Å of both atoms' shortest: O–As 1.0 per nm² at 1.81 Å, Zr–S 3.1 per nm² at 2.92–2.97 Å", "structure": {"cell_A": [[8.516, 0.0, 0.0], [-0.088, 11.472, 0.0], [0.0, 0.0, 53.76]], "symbols": "S S As As S S As As S S S S As As S S As As S S S S As As S S As As S S S S As As S S As As S S S S As As S S As As S S S S As As S S As As S S S S As As S S As As S S S S As As S S As As S S O Pb O Zr Zr Pb O O O O O O O O O Pb Pb O Zr Zr Zr Zr O Pb Pb O O O O O O O O O O Pb Pb O Zr Zr Zr Zr O Pb Pb O O O O O O O O O O Pb Pb O Zr Zr Zr Zr O Pb Pb O O O O O O O O O O Pb Pb O Zr Zr Zr Zr O Pb Pb O O O O O O O O O O Pb Pb O Zr Zr Zr Zr O Pb Pb O O O O O O O O O O Pb Pb O Zr Zr Zr Zr O Pb Pb O O O O O O O O O Pb Zr Zr O Pb O", "substrate_atoms": 80, "positions_from_the_learned_potential_A": [[0.11, 9.72, 6.75], [0.16, 4.65, 6.84], [1.6, 11.31, 7.42], [1.66, 3.08, 7.52], [2.47, 7.18, 7.75], [0.38, 1.44, 8.47], [3.75, 8.82, 8.72], [3.77, 5.61, 8.78], [2.23, 10.38, 9.37], [2.28, 4.01, 9.5], [2.02, 7.48, 11.55], [2.08, 1.14, 11.73], [0.55, 5.89, 12.28], [0.57, 2.69, 12.41], [3.93, 10.07, 12.55], [1.84, 4.33, 13.39], [2.65, 8.43, 13.53], [2.72, 0.15, 13.65], [4.16, 6.88, 14.2], [4.2, 1.75, 14.38], [-0.03, 9.72, 16.36], [0.0, 4.6, 16.54], [1.45, 11.32, 17.09], [1.51, 3.04, 17.21], [2.33, 7.14, 17.36], [0.24, 1.4, 18.19], [3.6, 8.78, 18.33], [3.62, 5.58, 18.46], [2.09, 10.33, 19.01], [2.14, 3.99, 19.19], [2.16, 7.29, 20.97], [2.49, 0.84, 21.96], [0.77, 5.88, 21.74], [0.91, 2.5, 22.08], [4.3, 10.16, 23.68], [2.06, 4.29, 22.92], [2.62, 8.5, 23.67], [3.02, 0.5, 24.14], [4.19, 6.81, 23.9], [4.58, 2.15, 24.35], [4.37, 9.72, 6.75], [4.42, 4.65, 6.84], [5.86, 11.31, 7.42], [5.92, 3.08, 7.52], [6.73, 7.18, 7.75], [4.64, 1.44, 8.47], [8.01, 8.82, 8.72], [8.03, 5.61, 8.78], [6.49, 10.38, 9.37], [6.54, 4.01, 9.5], [6.28, 7.48, 11.55], [6.34, 1.14, 11.73], [4.81, 5.89, 12.28], [4.83, 2.69, 12.41], [8.18, 10.07, 12.55], [6.1, 4.33, 13.39], [6.91, 8.43, 13.53], [6.98, 0.15, 13.65], [8.42, 6.88, 14.2], [8.46, 1.75, 14.38], [4.23, 9.72, 16.36], [4.26, 4.6, 16.54], [5.7, 11.32, 17.09], [5.77, 3.04, 17.21], [6.59, 7.14, 17.36], [4.5, 1.4, 18.19], [7.86, 8.78, 18.33], [7.88, 5.58, 18.46], [6.35, 10.33, 19.01], [6.4, 3.99, 19.19], [6.41, 7.54, 21.13], [6.41, 1.19, 21.42], [4.91, 5.96, 21.84], [4.93, 2.76, 22.17], [8.35, 10.1, 22.6], [6.29, 4.46, 22.89], [6.93, 8.4, 23.18], [7.06, 0.33, 23.38], [-0.03, 6.91, 23.88], [0.03, 1.91, 24.08], [2.5, 5.85, 47.01], [2.46, 8.81, 46.38], [6.76, 5.66, 46.96], [4.61, 5.69, 46.51], [0.36, 5.7, 46.51], [6.74, 2.63, 46.15], [4.6, 4.15, 45.43], [0.39, 4.16, 45.42], [8.31, 1.37, 45.04], [5.19, 1.36, 45.03], [0.43, 7.17, 45.27], [4.54, 7.15, 45.25], [1.04, 9.92, 45.1], [3.9, 9.9, 45.11], [2.5, 2.66, 43.75], [6.76, 0.22, 43.81], [2.48, 11.29, 43.96], [6.75, 3.21, 43.81], [0.28, 8.58, 43.74], [4.66, 8.57, 43.74], [0.47, 2.79, 43.73], [4.52, 2.8, 43.73], [6.73, 8.9, 43.66], [2.48, 5.69, 43.47], [6.75, 5.46, 43.4], [2.47, 8.12, 43.34], [0.46, 4.51, 42.52], [4.51, 4.52, 42.52], [4.95, 7.28, 42.16], [0.01, 7.27, 42.16], [4.85, 1.48, 42.18], [0.17, 1.47, 42.18], [4.25, 10.0, 42.23], [0.66, 10.0, 42.21], [2.49, 6.02, 41.08], [6.72, 8.55, 41.08], [2.46, 8.62, 41.05], [6.74, 5.37, 40.92], [4.58, 11.45, 40.82], [0.31, 11.45, 40.82], [4.62, 5.71, 40.76], [0.35, 5.71, 40.76], [6.7, 11.1, 40.66], [2.5, 2.89, 40.53], [6.77, 2.82, 40.5], [2.53, 0.28, 40.51], [4.38, 4.12, 39.51], [0.62, 4.13, 39.51], [-0.01, 1.4, 39.32], [5.05, 1.4, 39.32], [0.18, 7.14, 39.32], [4.76, 7.14, 39.32], [0.57, 10.16, 39.12], [4.33, 10.15, 39.12], [2.51, 2.52, 38.13], [6.7, 11.46, 38.14], [2.45, 11.38, 38.1], [6.77, 3.17, 37.98], [0.33, 8.57, 37.88], [4.6, 8.56, 37.88], [0.37, 2.83, 37.81], [4.65, 2.83, 37.81], [6.72, 8.9, 37.72], [2.49, 5.64, 37.59], [6.74, 5.72, 37.55], [2.46, 8.25, 37.56], [0.6, 4.42, 36.56], [4.38, 4.41, 36.56], [5.0, 7.14, 36.37], [-0.05, 7.14, 36.37], [4.81, 1.4, 36.37], [0.23, 1.4, 36.37], [4.34, 9.86, 36.18], [0.57, 9.86, 36.17], [2.49, 6.02, 35.18], [6.72, 8.55, 35.19], [2.46, 8.62, 35.15], [6.74, 5.37, 35.03], [4.58, 11.45, 34.93], [0.31, 11.45, 34.93], [4.62, 5.71, 34.86], [0.35, 5.71, 34.86], [6.7, 11.1, 34.76], [2.5, 2.89, 34.64], [6.77, 2.82, 34.6], [2.53, 0.28, 34.61], [4.38, 4.12, 33.61], [0.62, 4.13, 33.61], [-0.01, 1.4, 33.43], [5.05, 1.4, 33.42], [0.18, 7.14, 33.42], [4.76, 7.14, 33.42], [0.57, 10.16, 33.22], [4.33, 10.15, 33.23], [2.51, 2.52, 32.23], [6.7, 11.46, 32.24], [2.45, 11.38, 32.2], [6.77, 3.17, 32.08], [0.33, 8.57, 31.98], [4.6, 8.56, 31.98], [0.37, 2.83, 31.91], [4.65, 2.83, 31.91], [6.72, 8.9, 31.82], [2.5, 5.75, 31.6], [6.71, 5.85, 31.73], [2.47, 8.34, 31.67], [0.71, 4.25, 30.48], [4.28, 4.24, 30.46], [4.89, 6.96, 30.61], [0.01, 6.96, 30.62], [4.88, 1.3, 30.59], [0.19, 1.3, 30.59], [4.52, 9.74, 30.21], [0.41, 9.73, 30.2], [2.47, 6.19, 29.36], [6.71, 8.83, 29.35], [2.48, 8.61, 29.23], [6.72, 5.42, 29.01], [4.57, 0.01, 29.02], [0.42, 11.47, 29.01], [4.66, 5.71, 28.94], [0.27, 5.69, 28.99], [6.72, 11.05, 28.94], [2.47, 3.0, 28.83], [6.8, 2.63, 29.0], [2.54, 0.13, 29.02], [3.88, 4.38, 27.61], [0.98, 4.33, 27.65], [8.35, 1.47, 27.76], [5.25, 1.48, 27.76], [0.49, 7.18, 27.52], [4.48, 7.21, 27.49], [0.44, 10.15, 27.28], [4.52, 10.16, 27.3], [6.79, 0.28, 26.61], [0.28, 8.58, 26.23], [4.75, 8.64, 26.19], [6.76, 8.69, 25.98], [2.39, 5.32, 26.26], [2.43, 8.53, 25.48]], "relaxed_positions_A": [[0.11, 9.72, 6.75], [0.16, 4.65, 6.84], [1.6, 11.31, 7.42], [1.66, 3.08, 7.52], [2.47, 7.18, 7.75], [0.38, 1.44, 8.47], [3.75, 8.82, 8.72], [3.77, 5.61, 8.78], [2.23, 10.38, 9.37], [2.28, 4.01, 9.5], [2.02, 7.48, 11.55], [2.08, 1.14, 11.73], [0.55, 5.89, 12.28], [0.57, 2.69, 12.41], [3.93, 10.07, 12.55], [1.84, 4.33, 13.39], [2.65, 8.43, 13.53], [2.72, 0.15, 13.65], [4.16, 6.88, 14.2], [4.2, 1.75, 14.38], [-0.03, 9.72, 16.36], [0.0, 4.6, 16.54], [1.45, 11.32, 17.09], [1.51, 3.04, 17.21], [2.33, 7.14, 17.36], [0.24, 1.4, 18.19], [3.6, 8.78, 18.33], [3.62, 5.58, 18.46], [2.09, 10.33, 19.01], [2.14, 3.99, 19.19], [2.21, 7.31, 20.98], [2.49, 0.9, 21.96], [0.81, 5.9, 21.73], [0.9, 2.55, 22.11], [4.26, 10.15, 23.66], [2.05, 4.31, 22.99], [2.59, 8.48, 23.66], [3.01, 0.51, 24.14], [4.22, 6.82, 23.91], [4.63, 2.1, 24.36], [4.37, 9.72, 6.75], [4.42, 4.65, 6.84], [5.86, 11.31, 7.42], [5.92, 3.08, 7.52], [6.73, 7.18, 7.75], [4.64, 1.44, 8.47], [8.01, 8.82, 8.72], [8.03, 5.61, 8.78], [6.49, 10.38, 9.37], [6.54, 4.01, 9.5], [6.28, 7.48, 11.55], [6.34, 1.14, 11.73], [4.81, 5.89, 12.28], [4.83, 2.69, 12.41], [8.18, 10.07, 12.55], [6.1, 4.33, 13.39], [6.91, 8.43, 13.53], [6.98, 0.15, 13.65], [8.42, 6.88, 14.2], [8.46, 1.75, 14.38], [4.23, 9.72, 16.36], [4.26, 4.6, 16.54], [5.7, 11.32, 17.09], [5.77, 3.04, 17.21], [6.59, 7.14, 17.36], [4.5, 1.4, 18.19], [7.86, 8.78, 18.33], [7.88, 5.58, 18.46], [6.35, 10.33, 19.01], [6.4, 3.99, 19.19], [6.39, 7.52, 21.1], [6.41, 1.21, 21.39], [4.92, 5.95, 21.87], [4.96, 2.76, 22.19], [8.39, 10.11, 22.45], [6.32, 4.46, 22.93], [6.96, 8.44, 23.11], [7.08, 0.28, 23.32], [-0.03, 6.91, 23.85], [0.01, 1.88, 24.09], [2.49, 5.86, 47.0], [2.45, 8.82, 46.37], [6.75, 5.67, 46.95], [4.6, 5.7, 46.5], [0.36, 5.7, 46.5], [6.74, 2.64, 46.14], [4.59, 4.16, 45.42], [0.38, 4.17, 45.41], [8.3, 1.37, 45.03], [5.18, 1.37, 45.02], [0.42, 7.17, 45.26], [4.54, 7.15, 45.24], [1.03, 9.92, 45.09], [3.9, 9.91, 45.1], [2.49, 2.67, 43.74], [6.75, 0.22, 43.8], [2.47, 11.3, 43.95], [6.74, 3.22, 43.8], [0.27, 8.59, 43.73], [4.65, 8.58, 43.73], [0.47, 2.8, 43.72], [4.52, 2.81, 43.72], [6.72, 8.91, 43.65], [2.47, 5.7, 43.46], [6.74, 5.46, 43.39], [2.46, 8.13, 43.33], [0.45, 4.52, 42.51], [4.5, 4.52, 42.51], [4.94, 7.28, 42.14], [0.0, 7.28, 42.15], [4.85, 1.49, 42.16], [0.16, 1.48, 42.17], [4.24, 10.01, 42.22], [0.65, 10.0, 42.2], [2.48, 6.02, 41.07], [6.72, 8.56, 41.07], [2.45, 8.63, 41.04], [6.74, 5.38, 40.91], [4.57, 11.45, 40.81], [0.3, 11.45, 40.81], [4.62, 5.72, 40.75], [0.34, 5.72, 40.75], [6.69, 11.11, 40.65], [2.5, 2.9, 40.52], [6.76, 2.82, 40.49], [2.52, 0.29, 40.5], [4.37, 4.13, 39.5], [0.61, 4.14, 39.5], [-0.02, 1.41, 39.31], [5.04, 1.41, 39.31], [0.18, 7.14, 39.31], [4.75, 7.15, 39.31], [0.56, 10.16, 39.11], [4.33, 10.16, 39.11], [2.5, 2.53, 38.12], [6.69, 11.46, 38.13], [2.44, 11.39, 38.09], [6.76, 3.18, 37.97], [0.32, 8.57, 37.87], [4.59, 8.57, 37.87], [0.36, 2.84, 37.8], [4.64, 2.83, 37.8], [6.71, 8.91, 37.71], [2.49, 5.65, 37.58], [6.74, 5.73, 37.54], [2.46, 8.26, 37.55], [0.6, 4.43, 36.55], [4.37, 4.42, 36.55], [5.0, 7.15, 36.36], [-0.06, 7.15, 36.36], [4.81, 1.41, 36.36], [0.22, 1.41, 36.36], [4.33, 9.86, 36.17], [0.56, 9.87, 36.16], [2.48, 6.02, 35.17], [6.72, 8.56, 35.18], [2.45, 8.63, 35.14], [6.74, 5.38, 35.02], [4.57, 11.45, 34.92], [0.3, 11.45, 34.92], [4.62, 5.72, 34.85], [0.34, 5.72, 34.85], [6.69, 11.11, 34.75], [2.5, 2.9, 34.63], [6.76, 2.82, 34.59], [2.52, 0.29, 34.6], [4.37, 4.13, 33.6], [0.61, 4.14, 33.6], [-0.02, 1.41, 33.42], [5.04, 1.41, 33.41], [0.18, 7.14, 33.41], [4.75, 7.15, 33.41], [0.56, 10.16, 33.21], [4.33, 10.16, 33.22], [2.5, 2.53, 32.22], [6.69, 11.46, 32.23], [2.44, 11.39, 32.19], [6.76, 3.18, 32.07], [0.32, 8.57, 31.97], [4.59, 8.57, 31.97], [0.36, 2.84, 31.9], [4.64, 2.83, 31.9], [6.71, 8.91, 31.81], [2.5, 5.75, 31.59], [6.7, 5.85, 31.75], [2.46, 8.34, 31.65], [0.72, 4.26, 30.47], [4.26, 4.25, 30.45], [4.89, 6.97, 30.6], [-0.0, 6.97, 30.62], [4.88, 1.3, 30.58], [0.18, 1.29, 30.58], [4.52, 9.74, 30.19], [0.4, 9.73, 30.18], [2.47, 6.19, 29.35], [6.71, 8.83, 29.35], [2.47, 8.6, 29.23], [6.71, 5.41, 29.01], [4.57, 0.01, 29.01], [0.42, 11.47, 29.01], [4.65, 5.72, 28.93], [0.25, 5.69, 28.99], [6.71, 11.06, 28.94], [2.47, 3.01, 28.85], [6.79, 2.62, 28.99], [2.54, 0.11, 29.0], [3.88, 4.38, 27.62], [0.98, 4.34, 27.66], [8.35, 1.47, 27.76], [5.25, 1.47, 27.75], [0.51, 7.18, 27.53], [4.43, 7.21, 27.46], [0.39, 10.15, 27.27], [4.56, 10.17, 27.27], [6.8, 0.26, 26.61], [0.26, 8.57, 26.23], [4.75, 8.64, 26.17], [6.75, 8.66, 25.93], [2.4, 5.37, 26.31], [2.38, 8.55, 25.46]], "largest_force_eV_per_A": 0.061}, "notes_on_the_results": {"warnings": ["PbZrO₃'s bare levels, and so the dipole, are those of its partly filled plane, and may be far from a real surface's. So may the line-up, where the crystals hardly bond.", "The joined cell has rearranged, moving an atom of S in As₂S₃ by 1.5 Å, and another search could end elsewhere."]}, "run_times": ["structure search with the learned potential PET-MAD and D3 (220 atoms): 918 s on 16 vCPUs (AMD EPYC).", "r²SCAN+rVV10 potentials and edges of a bulk crystal in our DFT code, 2 runs (20 to 40 atoms): 8 to 16 s each on 16 vCPUs (AMD EPYC, Intel Xeon).", "HSE06 band edges of a bulk crystal in our DFT code (20 atoms): 20 s on 16 vCPUs (AMD EPYC).", "HSE06 band edges of a bulk crystal in our DFT code (40 atoms): 50 s on 60 vCPUs (AMD EPYC).", "r²SCAN+rVV10 relaxation of a slab in our DFT code, 5 runs (80 to 220 atoms): 83 to 653 s each on 16 vCPUs (AMD EPYC, Intel Xeon).", "r²SCAN+rVV10 single point of a slab in our DFT code, 5 runs (80 to 220 atoms): 41 to 411 s each on 16 vCPUs (AMD EPYC, Intel Xeon)."]}